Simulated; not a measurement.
{"formula": "TiNbSb", "space_group": "Pnma", "property": "orbital make-up of the electronic states", "method": {"name": "r²SCAN, with Löwdin's projections of the states", "program": "our DFT code", "known_error": "In our tests on 61 crystals, our DFT code and VASP agreed within 0.05 eV on a centre and 1 point on a share nine times in ten, but another choice of orbitals often changes a share by 10 to 60% of itself, and typically moves a centre by 0.1 eV, or by 0.3 for an early metal's d and 0.7 for a metal's p."}, "notes": ["Our DFT code projects the states on free atoms' orbitals, made orthogonal by Löwdin's method, and our own script averages over energy, so counts and shares are approximate.", "A shell's centre is the mean energy of the middle 80% of its filled states, over all its element's atoms, and its marks are the means around their 10% and 90% points. Its count includes its share of the bonds, so a formally empty shell has one too.", "Energies are from the Fermi level, and states are counted down to −17 eV. A shell may have gaps between its marks, so its centre is a mean and needn't be a level. Weight in a distant band can pull a mark far out, and the centre too.", "Densities of states are of both spins, and are converged to about 5%, except beside narrow peaks and in dips. Those at the Fermi level are averaged over about 0.1 eV, so beside a steep edge they take in its tail.", "The rest of the states lies in shells that aren't named, such as most elements' outer s, or in no orbital, as between the atoms. Most metals' empty p shells aren't projected on, so their neighbours' counts and shares take in part of that weight.", "These states are calculated without spin–orbit coupling, which would split Sb 5p."], "values": {"filled_shells": {"Ti 3d": {"electrons_per_atom": 3.0, "centre_eV": -1.77, "lower_mark_eV": -4.6, "upper_mark_eV": -0.4}, "Nb 4d": {"electrons_per_atom": 4.5, "centre_eV": -2.28, "lower_mark_eV": -5.5, "upper_mark_eV": -0.8}, "Sb 5s": {"electrons_per_atom": 1.4, "centre_eV": -10.7, "lower_mark_eV": -11.5, "upper_mark_eV": -8.1}, "Sb 5p": {"electrons_per_atom": 3.6, "centre_eV": -4.15, "lower_mark_eV": -5.7, "upper_mark_eV": -2.1}}, "states_at_the_fermi_level_per_eV_per_atom": 0.54, "mean_states_per_eV_per_atom_in_ranges_from_the_fermi_level": {"−1.5 to 0 eV": 0.72, "−0.3 to 0 eV": 0.5, "0 to 0.3 eV": 0.56, "0 to 1.5 eV": 1.06}, "shares_at_the_fermi_level_percent": {"Ti 3d": 57, "Nb 4d": 31, "Sb 5p": 6, "Sb 5s": 1, "the rest": 5}, "states_at_the_fermi_level_per_eV_per_atom_of_its_element": {"Ti 3d": 0.92, "Nb 4d": 0.51, "Sb 5s": 0.015, "Sb 5p": 0.096}}, "structure": {"cell": {"a": 7.08, "b": 3.647, "c": 8.947}, "sites": [["Ti", "4c", 0.078, 0.25, 0.1946], ["Nb", "4c", 0.1222, 0.25, 0.5743], ["Sb", "4c", 0.2147, 0.25, 0.8791]], "relaxed_in": "r²SCAN", "starting_structure": "a guess, made by putting other elements into a known structure and scaling its cell"}, "ground_state": {"method": "r²SCAN", "program": "our DFT code", "energy_above_hull_meV_per_atom": 69, "magnetic_order": "none"}, "notes_on_the_results": {"notes": ["Within 1.5 eV of the Fermi level the density of states, per eV and atom and averaged over about 0.1 eV, is highest (1.57) at +1.45 eV. Within 1.5 eV of the Fermi level it is lowest (0.34) at −0.40 eV."]}, "run_times": {"this_property": ["Our DFT code, r²SCAN single point with density of states (12 atoms, 200 k-points, 1,440-point k-mesh for the density of states): 24 s on 16 vCPUs (AMD EPYC)."]}}